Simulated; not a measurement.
{"material": "Pnma Mg₂SiO₄(010) on R3m InGaZnO₄(11-20)", "family": "junctions of semiconductors and insulators", "design": {"substrate": "InGaZnO4", "film": "Mg2SiO4", "fit": 1}, "method": "One abrupt interface between two stoichiometric slabs in vacuum, at 0 K, with the film strained to the substrate. Indices are on the axes of each space group's standard setting. Each crystal was relaxed beforehand in r²SCAN+rVV10 in VASP. The learned potential PET-MAD ranked its faces and endings, and with D3 chose the arrangement, and but for magnetic metals and some other magnets set the film's thinning and inner displacements and each slab's far face, which DFT holds as they are. r²SCAN+rVV10 in our DFT code (PAW, 480 eV, dipole correction) relaxed up to 6 Å on each side of the interface, and the same atoms of each slab alone, for up to three pairs of endings. The values are those of the pair with the highest work of separation less the cost of its two cuts, which is the potential's less what the bare slabs gain in DFT. Band edges are those of the unstrained bulk crystals in HSE06, plus any spin–orbit shift from r²SCAN in VASP, lined up by the atoms' potentials in each slab's middle, and followed to the interface along any field there.", "check_against_measurements": {"summary": "The valence offsets were compared with published measurements on 103 pairs, whatever face was measured, and the conduction offsets on 40, many of them derived from measured gaps. They were 0.91 and 0.93 eV off (root mean square). Half of the valence offsets were within 0.38 eV, but 19 missed by over 1 eV, and the worst by 3.9 eV. Sorted afterwards, those with a face that is said to be made neutral by a partly filled plane, or with a warning of a field, did no better than predicting no change, and those with a gap of over 6 eV were about 1.2 eV off. The work and the dipole are unchecked. About a fifth of the library was added after this comparison: most of its magnets, ordered alloys and semimetals, every crystal of over 24 atoms, and those with Pr, Nd or a noble gas.", "properties": {"valence offset": {"bar": "missed, with a mean error in a change of 0.92 eV, against a bar of 0.35 and 1.76 for predicting no change", "least_change_taken_as_resolved": "0.95 eV"}, "conduction offset": {"bar": "missed, with a mean error in a change of 0.70 eV, against a bar of 0.35 and 1.42 for predicting no change", "least_change_taken_as_resolved": "0.95 eV"}}}, "known_limit": "Our DFT code often warns that a k-mesh, which is shifted off Γ, lacks the crystal's symmetry. For 107 bulk crystals with that warning, the HSE06 gaps were within 0.1 eV of VASP's. Its effect on the slabs is untested.", "warnings": ["InGaZnO₄ is a small ordered cell, which stands for a crystal whose mixed atoms are usually disordered. Its gap and band edges may differ from a random one's by a few tenths of an eV.", "Only those faces of Mg₂SiO₄ that have small cells were tried, so it may have one of lower energy.", "Nothing tests how far the two crystals would react in time, or whether this interface could be grown. Other faces, endings or oxygen contents can give very different values."], "caution": "Some of these results are doubtful; see the notes after them.", "substrate": {"formula": "InGaZnO4", "space_group": "R3m", "lattice_lengths_A": [3.31, 3.31, 25.721], "face": "(11-20)", "cells_in_the_ending": 1, "outer_planes_before_relaxing": "InGaZnO₄, InGaZnO₄ at 1.7 Å", "on_the_relaxed_bare_face": "each element's outermost atom lies at a depth of 0.0 Å for O, 0.3 Å for In, 0.3 Å for Ga and 0.4 Å for Zn", "hse06_gap_eV": 2.99, "r2scan_rvv10_gap_without_spin_orbit_coupling_eV": 1.71, "spin_orbit_coupling_included": true, "bare_ionisation_energy_eV": 7.15, "bare_electron_affinity_eV": 4.16}, "film": {"formula": "Mg2SiO4", "space_group": "Pnma", "lattice_lengths_A": [10.116, 5.941, 4.739], "face": "(010)", "cells_in_the_ending": 1, "outer_planes_before_relaxing": "MgO₂, Mg₂Si₂O₄ at 1.5 Å, Mg₂O₂ at 2.9 Å (the cut goes through a plane of Mg₂O₄, and leaves it partly filled, with MgO₂)", "on_the_relaxed_bare_face": "each element's outermost atom lies at a depth of 0.0 Å for O, 0.3 Å for Mg and 1.5 Å for Si", "note": "The lattice lengths are the unstrained crystal's, and the bare levels the strained film's.", "hse06_gap_eV": 6.78, "r2scan_rvv10_gap_without_spin_orbit_coupling_eV": 5.67, "spin_orbit_coupling_included": false, "bare_ionisation_energy_eV": 7.83, "bare_electron_affinity_eV": 1.05}, "fit": "2 cells of Mg₂SiO₄(010) on 2 of InGaZnO₄(11-20), with [001] along [2-201], in 98.3 Å² and 350 atoms; the film is strained by +3.5% and −1.0% in the plane and −0.6% along its normal", "values": {"valence_offset_eV": -0.89, "conduction_offset_eV": 2.91, "work_of_separation_J_per_m2": 1.41, "shortest_distance_across_A": 1.87, "interface_dipole_eV": -0.2, "alignment": "straddling (type I), with the lower conduction edge in InGaZnO₄ and the higher valence edge in InGaZnO₄"}, "standard_errors": {}, "definitions": {"valence_offset_eV": "The film's valence edge less the substrate's.", "conduction_offset_eV": "The film's conduction edge less the substrate's.", "work_of_separation_J_per_m2": "The energy to part the interface into two relaxed slabs, with the film still strained.", "shortest_distance_across_A": "The shortest distance between an atom of the substrate and one of the film.", "interface_dipole_eV": "How far joining raises the film's levels against the substrate's, from where a common vacuum level puts them."}, "search": ["the learned potential PET-MAD, with D3's dispersion, relaxed 32 placings, and has a work of separation of 1.46 J/m² for this one", "InGaZnO₄ ends, before relaxing and in one cell of its face, in InGaZnO₄, InGaZnO₄ at 1.7 Å", "Mg₂SiO₄ ends, before relaxing and in one cell of its face, in MgO₂, Mg₂Si₂O₄ at 1.5 Å, Mg₂O₂ at 2.9 Å (the cut goes through a plane of Mg₂O₄, and leaves it partly filled, with MgO₂)"], "other_endings": [], "bonding": "shortest distance across 1.87 Å (Mg–O, the film's atom first); contacts within 1.17 times their covalent radii and 0.7 Å of both atoms' shortest: Mg–O 4.1 per nm² at 1.87–2.10 Å, O–Zn 1.0 per nm² at 1.96 Å, O–In 2.0 per nm² at 2.05–2.20 Å", "structure": {"cell_A": [[-3.822, 8.574, 0.0], [-11.466, 0.0, 0.0], [0.0, 0.0, 53.76]], "symbols": "Zn In Ga O O O O Zn In Ga O O O O Zn In Ga O O O O Zn In Ga O O O O Zn In Ga O O O O Zn In Ga O O O O Zn In Ga O O O O Zn In Ga O O O O Zn In Ga O O O O Zn In Ga O O O O Zn In Ga O O O O Zn In Ga O O O O Zn In Ga O O O O Zn In Ga O O O O Zn In Ga O O O O Zn In Ga O O O O Zn In Ga O O O O Zn In Ga O O O O Zn In Ga O O O O Zn In Ga O O O O Zn In Ga O O O O Zn In Ga O O O O Mg O O Mg Mg Si Si O O O O O O Mg Mg O O Mg Mg Si Si O O O O O O Mg Mg O O Mg Mg Si Si O O O O O O Mg Mg O O Mg Mg Si Si O O O O O O Mg Mg O O Mg Mg Si Si O O O O O O Mg Mg O O Mg Mg Si Si O O O O O O Mg Mg O O Mg Mg Si Si O O O O O O Mg Mg O O Mg Mg Si Si O O O O O O Mg Mg O O Mg Mg Si Si O O O O O O Mg Mg O O Mg Mg Si Si O O O O O O Mg Mg O O Mg Mg Si Si O O O O O O Mg Mg O O Mg Mg Si Si O O O O O O Mg Mg O O Mg Mg Si Si O O O O O O Mg Mg O O Mg Mg Si Si O O O O O O Mg", "substrate_atoms": 154, "positions_from_the_learned_potential_A": [[-11.1, 0.28, 7.74], [-3.8, 3.44, 7.63], [-13.57, 6.02, 7.65], [-3.95, 5.73, 7.52], [-13.36, 7.83, 7.41], [-13.31, 4.18, 7.38], [-11.15, 2.14, 7.49], [-6.64, 8.57, 9.03], [-12.4, 3.05, 9.05], [-10.54, 6.09, 9.13], [-12.43, 6.1, 9.19], [-10.44, 8.07, 9.01], [-4.85, 4.14, 9.36], [-2.82, 2.0, 9.05], [-15.27, 8.55, 10.8], [-3.82, 2.96, 10.8], [-13.38, 6.05, 10.81], [-3.82, 6.18, 10.78], [-13.33, 8.07, 10.74], [-1.95, 4.1, 10.77], [-11.49, 1.94, 10.78], [-2.87, 0.01, 12.43], [-12.42, 3.03, 12.43], [-10.51, 6.06, 12.43], [-12.42, 6.07, 12.43], [-10.51, 8.02, 12.43], [-4.78, 4.11, 12.43], [-2.87, 1.97, 12.43], [-11.47, 0.01, 14.09], [-3.82, 3.03, 14.09], [-13.38, 6.06, 14.09], [-3.82, 6.07, 14.09], [-13.38, 8.02, 14.09], [-1.91, 4.11, 14.09], [-11.47, 1.97, 14.09], [-2.87, 0.01, 15.74], [-12.42, 3.03, 15.74], [-10.51, 6.06, 15.74], [-12.42, 6.07, 15.74], [-10.51, 8.02, 15.74], [-4.78, 4.11, 15.74], [-2.87, 1.97, 15.74], [-11.47, 0.01, 17.4], [-3.82, 3.03, 17.4], [-13.38, 6.06, 17.4], [-3.82, 6.07, 17.4], [-13.38, 8.02, 17.4], [-1.91, 4.11, 17.4], [-11.47, 1.97, 17.4], [-2.87, 0.01, 19.05], [-12.42, 3.03, 19.05], [-10.51, 6.06, 19.05], [-12.42, 6.07, 19.05], [-10.51, 8.02, 19.05], [-4.78, 4.11, 19.05], [-2.87, 1.97, 19.05], [-3.85, 8.52, 20.77], [-3.84, 2.95, 20.68], [-13.4, 6.1, 20.64], [-3.82, 6.16, 20.7], [-13.37, 8.1, 20.74], [-1.98, 4.12, 20.66], [-11.47, 1.94, 20.72], [-6.67, 8.56, 22.47], [-12.41, 3.13, 22.23], [-10.48, 6.15, 22.34], [-12.36, 6.09, 22.2], [-10.51, 8.1, 22.46], [-4.81, 4.06, 22.17], [-2.74, 2.03, 22.49], [-4.09, 8.3, 24.31], [-3.8, 3.28, 23.97], [-13.4, 5.98, 23.76], [-3.71, 5.52, 23.88], [-13.49, 7.8, 24.02], [-12.88, 4.21, 24.04], [-11.07, 1.63, 24.7], [-5.37, 0.28, 7.74], [-9.53, 3.44, 7.63], [-7.84, 6.02, 7.65], [-9.68, 5.73, 7.52], [-7.63, 7.83, 7.41], [-7.58, 4.18, 7.38], [-5.42, 2.14, 7.49], [-12.37, 8.57, 9.03], [-6.66, 3.05, 9.05], [-4.81, 6.09, 9.13], [-6.7, 6.1, 9.19], [-4.71, 8.07, 9.01], [-10.59, 4.14, 9.36], [-8.55, 2.0, 9.05], [-9.53, 8.55, 10.8], [-9.55, 2.96, 10.8], [-7.65, 6.05, 10.81], [-9.55, 6.18, 10.78], [-7.6, 8.07, 10.74], [-7.68, 4.1, 10.77], [-5.75, 1.94, 10.78], [-8.6, 0.01, 12.43], [-6.69, 3.03, 12.43], [-4.78, 6.06, 12.43], [-6.69, 6.07, 12.43], [-4.78, 8.02, 12.43], [-10.51, 4.11, 12.43], [-8.6, 1.97, 12.43], [-5.73, 0.01, 14.09], [-9.55, 3.03, 14.09], [-7.64, 6.06, 14.09], [-9.55, 6.07, 14.09], [-7.64, 8.02, 14.09], [-7.64, 4.11, 14.09], [-5.73, 1.97, 14.09], [-8.6, 0.01, 15.74], [-6.69, 3.03, 15.74], [-4.78, 6.06, 15.74], [-6.69, 6.07, 15.74], [-4.78, 8.02, 15.74], [-10.51, 4.11, 15.74], [-8.6, 1.97, 15.74], [-5.73, 0.01, 17.4], [-9.55, 3.03, 17.4], [-7.64, 6.06, 17.4], [-9.55, 6.07, 17.4], [-7.64, 8.02, 17.4], [-7.64, 4.11, 17.4], [-5.73, 1.97, 17.4], [-8.6, 0.01, 19.05], [-6.69, 3.03, 19.05], [-4.78, 6.06, 19.05], [-6.69, 6.07, 19.05], [-4.78, 8.02, 19.05], [-10.51, 4.11, 19.05], [-8.6, 1.97, 19.05], [-9.55, 8.56, 20.72], [-9.52, 2.98, 20.71], [-7.63, 6.05, 20.68], [-9.54, 6.13, 20.69], [-7.62, 8.08, 20.75], [-7.66, 4.08, 20.74], [-5.77, 1.93, 20.69], [-8.63, 0.04, 22.43], [-6.64, 2.99, 22.46], [-4.76, 5.98, 22.36], [-6.63, 6.13, 22.26], [-4.73, 7.97, 22.52], [-10.54, 4.07, 22.26], [-8.61, 2.03, 22.58], [-5.56, 0.13, 24.01], [-9.37, 3.6, 23.95], [-7.65, 6.07, 23.88], [-9.52, 5.87, 23.86], [-7.61, 7.89, 24.11], [-7.37, 4.25, 24.05], [-5.47, 2.03, 23.97], [-12.22, 4.16, 46.08], [-2.54, 3.08, 45.83], [-10.24, 3.86, 46.38], [-3.51, 6.01, 44.42], [-8.93, 5.88, 44.66], [-3.89, 2.95, 44.88], [-10.11, 3.16, 44.95], [-11.7, 3.12, 44.5], [-6.98, 6.06, 45.0], [-4.58, 4.39, 44.76], [-11.4, 5.94, 44.93], [-9.5, 4.18, 43.77], [-3.17, 2.41, 43.44], [-6.05, 4.86, 43.5], [-11.67, 4.74, 43.3], [-13.78, 5.2, 43.05], [-8.95, 7.18, 43.14], [-8.62, 3.62, 41.89], [-2.94, 3.6, 41.84], [-7.97, 6.87, 41.86], [-13.39, 6.2, 41.82], [-11.73, 6.2, 41.86], [-5.0, 3.83, 41.85], [-7.35, 5.37, 41.9], [-12.1, 3.4, 41.8], [-8.91, 7.19, 40.54], [-13.77, 5.28, 40.54], [-11.7, 4.79, 40.36], [-5.97, 4.79, 40.36], [-3.03, 2.39, 40.18], [-9.63, 4.3, 40.18], [-3.32, 5.96, 38.89], [-9.06, 6.0, 38.89], [-3.98, 2.74, 38.89], [-9.99, 3.36, 38.89], [-11.65, 3.35, 38.89], [-6.98, 5.77, 38.89], [-4.66, 4.19, 38.89], [-11.24, 6.18, 38.89], [-9.63, 4.3, 37.59], [-3.03, 2.39, 37.59], [-5.97, 4.79, 37.41], [-11.7, 4.79, 37.41], [-13.77, 5.28, 37.23], [-8.91, 7.19, 37.23], [-8.62, 3.62, 35.94], [-2.87, 3.59, 35.94], [-7.96, 6.85, 35.93], [-13.42, 6.22, 35.93], [-11.76, 6.23, 35.93], [-4.96, 3.81, 35.94], [-7.28, 5.39, 35.93], [-12.16, 3.4, 35.93], [-8.91, 7.19, 34.64], [-13.77, 5.28, 34.64], [-11.7, 4.79, 34.46], [-5.97, 4.79, 34.46], [-3.03, 2.39, 34.28], [-9.63, 4.3, 34.28], [-3.32, 5.96, 32.98], [-9.06, 6.0, 32.98], [-3.98, 2.74, 32.98], [-9.99, 3.36, 32.98], [-11.65, 3.35, 32.98], [-6.98, 5.77, 32.98], [-4.66, 4.19, 32.98], [-11.24, 6.18, 32.98], [-9.63, 4.3, 31.69], [-3.03, 2.39, 31.69], [-5.97, 4.79, 31.51], [-11.7, 4.79, 31.51], [-13.77, 5.28, 31.33], [-8.91, 7.19, 31.33], [-8.62, 3.62, 30.04], [-2.91, 3.61, 30.04], [-7.96, 6.86, 30.02], [-13.39, 6.21, 30.04], [-11.74, 6.19, 30.04], [-4.97, 3.84, 30.01], [-7.31, 5.38, 29.99], [-12.14, 3.38, 30.02], [-8.93, 7.19, 28.74], [-13.77, 5.31, 28.73], [-11.73, 4.81, 28.46], [-6.0, 4.83, 28.33], [-3.09, 2.44, 28.44], [-9.7, 4.21, 28.43], [-3.45, 6.14, 27.21], [-9.07, 5.83, 27.19], [-3.95, 2.85, 27.08], [-10.02, 3.23, 27.16], [-11.68, 3.12, 27.16], [-7.06, 6.0, 26.86], [-4.47, 4.36, 27.04], [-11.09, 6.18, 27.09], [-9.54, 4.14, 25.93], [-2.82, 2.65, 25.87], [-12.35, 2.97, 25.34], [-14.13, 8.45, 46.08], [-4.45, 7.37, 45.83], [-12.15, 8.15, 46.38], [-1.6, 1.72, 44.42], [-7.02, 1.59, 44.66], [-5.8, 7.23, 44.88], [-12.02, 7.44, 44.95], [-13.61, 7.41, 44.5], [-5.07, 1.78, 45.0], [-2.67, 0.1, 44.76], [-9.49, 1.65, 44.93], [-11.41, 8.46, 43.77], [-5.09, 6.7, 43.44], [-4.14, 0.57, 43.5], [-9.76, 0.45, 43.3], [-11.86, 0.91, 43.05], [-7.04, 2.89, 43.14], [-10.53, 7.9, 41.89], [-4.85, 7.88, 41.84], [-6.06, 2.58, 41.86], [-11.48, 1.92, 41.82], [-9.82, 1.91, 41.86], [-6.91, 8.12, 41.85], [-5.44, 1.09, 41.9], [-14.01, 7.69, 41.8], [-6.99, 2.9, 40.54], [-11.86, 0.99, 40.54], [-9.79, 0.5, 40.36], [-4.06, 0.5, 40.36], [-4.94, 6.68, 40.18], [-7.72, 0.02, 40.18], [-1.41, 1.67, 38.89], [-7.15, 1.71, 38.89], [-5.89, 7.02, 38.89], [-11.9, 7.65, 38.89], [-13.56, 7.64, 38.89], [-5.07, 1.49, 38.89], [-6.57, 8.48, 38.89], [-9.33, 1.89, 38.89], [-7.72, 0.02, 37.59], [-4.94, 6.68, 37.59], [-4.06, 0.5, 37.41], [-9.79, 0.5, 37.41], [-11.86, 0.99, 37.23], [-7.0, 2.9, 37.23], [-10.54, 7.91, 35.94], [-4.79, 7.87, 35.94], [-6.05, 2.56, 35.93], [-11.51, 1.93, 35.93], [-9.85, 1.94, 35.93], [-6.87, 8.1, 35.94], [-5.37, 1.1, 35.93], [-14.08, 7.69, 35.93], [-6.99, 2.9, 34.64], [-11.86, 0.99, 34.64], [-9.79, 0.5, 34.46], [-4.06, 0.5, 34.46], [-4.94, 6.68, 34.28], [-7.72, 0.02, 34.28], [-1.41, 1.67, 32.98], [-7.15, 1.71, 32.98], [-5.89, 7.02, 32.98], [-11.9, 7.65, 32.98], [-13.56, 7.64, 32.98], [-5.07, 1.49, 32.98], [-6.57, 8.48, 32.98], [-9.33, 1.89, 32.98], [-7.72, 0.02, 31.69], [-4.94, 6.68, 31.69], [-4.06, 0.5, 31.51], [-9.79, 0.5, 31.51], [-11.86, 0.99, 31.33], [-7.0, 2.9, 31.33], [-10.53, 7.89, 30.04], [-4.83, 7.84, 30.0], [-6.06, 2.6, 30.01], [-11.46, 1.93, 30.06], [-9.81, 1.91, 30.05], [-6.88, 8.11, 30.04], [-5.41, 1.11, 30.01], [-14.05, 7.68, 30.04], [-7.04, 2.96, 28.74], [-11.8, 0.9, 28.82], [-9.74, 0.42, 28.54], [-4.2, 0.51, 28.43], [-5.06, 6.68, 28.34], [-11.52, 8.55, 28.41], [-1.58, 1.59, 27.54], [-7.08, 1.61, 27.24], [-5.92, 7.18, 26.97], [-11.76, 7.63, 27.05], [-13.43, 7.59, 26.96], [-5.13, 1.73, 27.08], [-2.72, 0.06, 27.21], [-9.27, 1.8, 27.11], [-7.48, 0.1, 25.86], [-4.7, 7.27, 25.89], [-9.47, 0.55, 25.46]], "relaxed_positions_A": [[-11.1, 0.28, 7.74], [-3.8, 3.44, 7.63], [-13.57, 6.02, 7.65], [-3.95, 5.73, 7.52], [-13.36, 7.83, 7.41], [-13.31, 4.18, 7.38], [-11.15, 2.14, 7.49], [-6.64, 8.57, 9.03], [-12.4, 3.05, 9.05], [-10.54, 6.09, 9.13], [-12.43, 6.1, 9.19], [-10.44, 8.07, 9.01], [-4.85, 4.14, 9.36], [-2.82, 2.0, 9.05], [-15.27, 8.55, 10.8], [-3.82, 2.96, 10.8], [-13.38, 6.05, 10.81], [-3.82, 6.18, 10.78], [-13.33, 8.07, 10.74], [-1.95, 4.1, 10.77], [-11.49, 1.94, 10.78], [-2.87, 0.01, 12.43], [-12.42, 3.03, 12.43], [-10.51, 6.06, 12.43], [-12.42, 6.07, 12.43], [-10.51, 8.02, 12.43], [-4.78, 4.11, 12.43], [-2.87, 1.97, 12.43], [-11.47, 0.01, 14.09], [-3.82, 3.03, 14.09], [-13.38, 6.06, 14.09], [-3.82, 6.07, 14.09], [-13.38, 8.02, 14.09], [-1.91, 4.11, 14.09], [-11.47, 1.97, 14.09], [-2.87, 0.01, 15.74], [-12.42, 3.03, 15.74], [-10.51, 6.06, 15.74], [-12.42, 6.07, 15.74], [-10.51, 8.02, 15.74], [-4.78, 4.11, 15.74], [-2.87, 1.97, 15.74], [-11.47, 0.01, 17.4], [-3.82, 3.03, 17.4], [-13.38, 6.06, 17.4], [-3.82, 6.07, 17.4], [-13.38, 8.02, 17.4], [-1.91, 4.11, 17.4], [-11.47, 1.97, 17.4], [-2.87, 0.01, 19.05], [-12.42, 3.03, 19.05], [-10.51, 6.06, 19.05], [-12.42, 6.07, 19.05], [-10.51, 8.02, 19.05], [-4.78, 4.11, 19.05], [-2.87, 1.97, 19.05], [-3.87, 8.54, 20.78], [-3.84, 2.94, 20.69], [-13.4, 6.1, 20.64], [-3.82, 6.16, 20.7], [-13.38, 8.09, 20.72], [-1.97, 4.12, 20.66], [-11.48, 1.94, 20.71], [-6.71, 8.56, 22.5], [-12.41, 3.13, 22.25], [-10.49, 6.16, 22.33], [-12.36, 6.1, 22.18], [-10.52, 8.1, 22.46], [-4.84, 4.06, 22.16], [-2.75, 2.05, 22.51], [-4.08, 8.3, 24.29], [-3.85, 3.27, 23.98], [-13.38, 5.98, 23.76], [-3.69, 5.5, 23.85], [-13.49, 7.81, 24.0], [-12.8, 4.26, 24.06], [-11.04, 1.66, 24.64], [-5.37, 0.28, 7.74], [-9.53, 3.44, 7.63], [-7.84, 6.02, 7.65], [-9.68, 5.73, 7.52], [-7.63, 7.83, 7.41], [-7.58, 4.18, 7.38], [-5.42, 2.14, 7.49], [-12.37, 8.57, 9.03], [-6.66, 3.05, 9.05], [-4.81, 6.09, 9.13], [-6.7, 6.1, 9.19], [-4.71, 8.07, 9.01], [-10.59, 4.14, 9.36], [-8.55, 2.0, 9.05], [-9.53, 8.55, 10.8], [-9.55, 2.96, 10.8], [-7.65, 6.05, 10.81], [-9.55, 6.18, 10.78], [-7.6, 8.07, 10.74], [-7.68, 4.1, 10.77], [-5.75, 1.94, 10.78], [-8.6, 0.01, 12.43], [-6.69, 3.03, 12.43], [-4.78, 6.06, 12.43], [-6.69, 6.07, 12.43], [-4.78, 8.02, 12.43], [-10.51, 4.11, 12.43], [-8.6, 1.97, 12.43], [-5.73, 0.01, 14.09], [-9.55, 3.03, 14.09], [-7.64, 6.06, 14.09], [-9.55, 6.07, 14.09], [-7.64, 8.02, 14.09], [-7.64, 4.11, 14.09], [-5.73, 1.97, 14.09], [-8.6, 0.01, 15.74], [-6.69, 3.03, 15.74], [-4.78, 6.06, 15.74], [-6.69, 6.07, 15.74], [-4.78, 8.02, 15.74], [-10.51, 4.11, 15.74], [-8.6, 1.97, 15.74], [-5.73, 0.01, 17.4], [-9.55, 3.03, 17.4], [-7.64, 6.06, 17.4], [-9.55, 6.07, 17.4], [-7.64, 8.02, 17.4], [-7.64, 4.11, 17.4], [-5.73, 1.97, 17.4], [-8.6, 0.01, 19.05], [-6.69, 3.03, 19.05], [-4.78, 6.06, 19.05], [-6.69, 6.07, 19.05], [-4.78, 8.02, 19.05], [-10.51, 4.11, 19.05], [-8.6, 1.97, 19.05], [-9.55, 8.56, 20.74], [-9.53, 2.97, 20.71], [-7.63, 6.05, 20.7], [-9.54, 6.14, 20.69], [-7.61, 8.08, 20.75], [-7.67, 4.08, 20.73], [-5.77, 1.94, 20.68], [-8.63, 0.04, 22.42], [-6.66, 2.97, 22.45], [-4.77, 5.97, 22.36], [-6.64, 6.13, 22.27], [-4.75, 7.97, 22.51], [-10.54, 4.08, 22.24], [-8.63, 2.03, 22.55], [-5.64, 0.11, 24.11], [-9.41, 3.59, 23.95], [-7.67, 6.06, 23.9], [-9.53, 5.87, 23.86], [-7.66, 7.89, 24.11], [-7.39, 4.24, 24.03], [-5.5, 2.0, 23.94], [-12.19, 4.15, 46.07], [-2.51, 3.07, 45.82], [-10.22, 3.85, 46.38], [-3.48, 5.99, 44.42], [-8.9, 5.87, 44.65], [-3.87, 2.93, 44.87], [-10.08, 3.14, 44.95], [-11.68, 3.11, 44.49], [-6.95, 6.05, 44.99], [-4.55, 4.37, 44.75], [-11.38, 5.92, 44.92], [-9.47, 4.16, 43.76], [-3.15, 2.4, 43.43], [-6.02, 4.84, 43.5], [-11.64, 4.72, 43.29], [-13.75, 5.19, 43.05], [-8.93, 7.16, 43.14], [-8.6, 3.6, 41.88], [-2.92, 3.58, 41.83], [-7.95, 6.85, 41.85], [-13.37, 6.19, 41.82], [-11.7, 6.19, 41.86], [-4.97, 3.82, 41.84], [-7.33, 5.36, 41.89], [-12.08, 3.39, 41.79], [-8.88, 7.18, 40.53], [-13.75, 5.26, 40.53], [-11.68, 4.78, 40.35], [-5.95, 4.78, 40.35], [-3.01, 2.38, 40.18], [-9.61, 4.29, 40.18], [-3.29, 5.94, 38.88], [-9.04, 5.98, 38.88], [-3.95, 2.72, 38.88], [-9.96, 3.35, 38.88], [-11.62, 3.34, 38.88], [-6.96, 5.76, 38.88], [-4.64, 4.18, 38.88], [-11.21, 6.16, 38.88], [-9.61, 4.29, 37.58], [-3.01, 2.38, 37.58], [-5.95, 4.78, 37.4], [-11.68, 4.78, 37.4], [-13.75, 5.26, 37.23], [-8.88, 7.18, 37.22], [-8.6, 3.61, 35.93], [-2.85, 3.57, 35.93], [-7.94, 6.83, 35.93], [-13.39, 6.2, 35.93], [-11.73, 6.21, 35.93], [-4.93, 3.8, 35.93], [-7.25, 5.37, 35.93], [-12.14, 3.39, 35.93], [-8.88, 7.18, 34.63], [-13.75, 5.26, 34.63], [-11.68, 4.78, 34.45], [-5.95, 4.78, 34.45], [-3.01, 2.38, 34.27], [-9.61, 4.29, 34.27], [-3.29, 5.94, 32.98], [-9.04, 5.98, 32.97], [-3.95, 2.72, 32.98], [-9.96, 3.35, 32.98], [-11.62, 3.34, 32.98], [-6.96, 5.76, 32.97], [-4.64, 4.18, 32.97], [-11.21, 6.16, 32.98], [-9.61, 4.29, 31.68], [-3.01, 2.38, 31.68], [-5.95, 4.78, 31.5], [-11.68, 4.78, 31.5], [-13.75, 5.26, 31.32], [-8.88, 7.18, 31.32], [-8.6, 3.61, 30.05], [-2.9, 3.6, 30.05], [-7.94, 6.85, 30.01], [-13.37, 6.2, 30.03], [-11.72, 6.18, 30.02], [-4.95, 3.83, 29.99], [-7.28, 5.38, 29.96], [-12.12, 3.37, 29.99], [-8.91, 7.17, 28.73], [-13.75, 5.3, 28.71], [-11.72, 4.79, 28.46], [-5.99, 4.82, 28.32], [-3.08, 2.44, 28.41], [-9.69, 4.19, 28.42], [-3.43, 6.13, 27.21], [-9.05, 5.82, 27.2], [-3.95, 2.83, 27.06], [-10.0, 3.21, 27.15], [-11.66, 3.1, 27.14], [-7.06, 6.01, 26.8], [-4.48, 4.35, 27.0], [-11.07, 6.16, 27.06], [-9.5, 4.11, 25.93], [-2.83, 2.65, 25.82], [-12.35, 2.96, 25.33], [-14.1, 8.43, 46.07], [-4.42, 7.36, 45.82], [-12.13, 8.14, 46.38], [-1.57, 1.71, 44.42], [-6.99, 1.58, 44.65], [-5.78, 7.22, 44.87], [-11.99, 7.43, 44.95], [-13.59, 7.4, 44.49], [-5.04, 1.76, 44.99], [-2.64, 0.09, 44.75], [-9.47, 1.64, 44.92], [-11.38, 8.45, 43.76], [-5.06, 6.68, 43.43], [-4.11, 0.56, 43.5], [-9.73, 0.44, 43.29], [-11.84, 0.9, 43.05], [-7.02, 2.88, 43.14], [-10.51, 7.89, 41.88], [-4.83, 7.87, 41.83], [-6.04, 2.57, 41.85], [-11.46, 1.9, 41.82], [-9.79, 1.9, 41.86], [-6.88, 8.11, 41.84], [-5.42, 1.07, 41.89], [-13.99, 7.67, 41.79], [-6.97, 2.89, 40.53], [-11.84, 0.98, 40.53], [-9.77, 0.49, 40.35], [-4.04, 0.49, 40.35], [-4.92, 6.66, 40.18], [-7.7, 0.0, 40.18], [-1.38, 1.66, 38.88], [-7.13, 1.7, 38.88], [-5.86, 7.01, 38.88], [-11.87, 7.64, 38.88], [-13.53, 7.63, 38.88], [-5.05, 1.47, 38.88], [-6.55, 8.47, 38.88], [-9.3, 1.88, 38.88], [-7.7, 0.0, 37.58], [-4.92, 6.66, 37.58], [-4.04, 0.49, 37.4], [-9.77, 0.49, 37.4], [-11.84, 0.97, 37.23], [-6.97, 2.89, 37.22], [-10.51, 7.9, 35.93], [-4.76, 7.86, 35.93], [-6.03, 2.55, 35.93], [-11.48, 1.92, 35.93], [-9.82, 1.93, 35.93], [-6.84, 8.08, 35.93], [-5.34, 1.09, 35.93], [-14.05, 7.68, 35.93], [-6.97, 2.89, 34.63], [-11.84, 0.98, 34.63], [-9.77, 0.49, 34.45], [-4.04, 0.49, 34.45], [-4.92, 6.66, 34.27], [-7.7, 0.0, 34.27], [-1.38, 1.66, 32.98], [-7.13, 1.7, 32.97], [-5.86, 7.01, 32.98], [-11.87, 7.64, 32.98], [-13.53, 7.63, 32.98], [-5.05, 1.47, 32.97], [-6.55, 8.47, 32.97], [-9.3, 1.88, 32.98], [-7.7, 0.0, 31.68], [-4.92, 6.66, 31.68], [-4.04, 0.49, 31.5], [-9.77, 0.49, 31.5], [-11.84, 0.97, 31.32], [-6.97, 2.89, 31.32], [-10.51, 7.87, 30.05], [-4.81, 7.83, 30.01], [-6.04, 2.58, 30.0], [-11.44, 1.91, 30.05], [-9.79, 1.89, 30.03], [-6.86, 8.1, 30.02], [-5.39, 1.1, 29.99], [-14.02, 7.66, 30.01], [-7.02, 2.94, 28.72], [-11.77, 0.89, 28.81], [-9.72, 0.41, 28.53], [-4.18, 0.49, 28.41], [-5.05, 6.67, 28.3], [-11.5, 8.53, 28.38], [-1.56, 1.58, 27.56], [-7.06, 1.59, 27.24], [-5.91, 7.18, 26.94], [-11.73, 7.61, 27.02], [-13.4, 7.58, 26.92], [-5.11, 1.7, 27.05], [-2.7, 0.06, 27.17], [-9.25, 1.78, 27.08], [-7.43, 0.07, 25.82], [-4.68, 7.28, 25.85], [-9.46, 0.54, 25.45]], "largest_force_eV_per_A": 0.073}, "notes_on_the_results": {"warnings": ["Mg₂SiO₄'s bare levels, and so the dipole, are those of its partly filled plane, and may be far from a real surface's. So may the line-up, where the crystals hardly bond.", "The joined cell has rearranged, moving an atom of Mg in Mg₂SiO₄ by 2.0 Å, and another search could end elsewhere.", "The crystals have begun to react or mix, and the values include that. These atoms have lost at least half of their shortest bonds to their own crystal, and are bonded to the other: 1 O of InGaZnO₄ (from In to Mg).", "Alone, the slab of Mg₂SiO₄ has rearranged, moving an atom of O by 1.4 Å. Its bare levels are that slab's, and the work is measured against it."]}, "run_times": ["structure search with the learned potential PET-MAD and D3 (350 atoms): 1,718 s on 16 vCPUs (AMD EPYC).", "r²SCAN+rVV10 potentials and edges of a bulk crystal in our DFT code, 2 runs (7 to 28 atoms): 7 s each on 16 vCPUs (AMD EPYC, Intel Xeon).", "HSE06 band edges of a bulk crystal in our DFT code, 2 runs (7 to 28 atoms): 10 to 14 s each on 16 vCPUs (AMD EPYC, Intel Xeon).", "r²SCAN+rVV10 relaxation of a slab in our DFT code, 3 runs (154 to 350 atoms): 115 to 991 s each on 16 vCPUs (AMD EPYC).", "r²SCAN+rVV10 single point of a slab in our DFT code (350 atoms): 398 s on 60 vCPUs (AMD EPYC).", "r²SCAN+rVV10 single point of a slab in our DFT code, 2 runs (154 to 196 atoms): 156 to 208 s each on 16 vCPUs (Intel Xeon)."]}